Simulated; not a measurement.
{"formula": "Fr3GeF7", "space_group": "P4/mbm", "property": "orbital make-up of the electronic states", "method": {"name": "r²SCAN, with Löwdin's projections of the states", "program": "our DFT code", "known_error": "In our tests on 61 crystals, our DFT code and VASP agreed within 0.05 eV on a centre and 1 point on a share nine times in ten, but another choice of orbitals often changes a share by 10 to 60% of itself, and typically moves a centre by 0.1 eV, or by 0.3 for an early metal's d and 0.7 for a metal's p."}, "notes": ["Our DFT code projects the states on free atoms' orbitals, made orthogonal by Löwdin's method, and our own script averages over energy, so counts and shares are approximate.", "A shell's centre is the mean energy of the middle 80% of its filled states, over all its element's atoms, and its marks are the means around their 10% and 90% points. Its count includes its share of the bonds, so a formally empty shell has one too.", "What a shell has below the lowest energy that is counted, as in the 2s bands of N, O and F, is left out, so its count can be short.", "Energies are from the valence-band top, and states are counted down to −12 eV, or −17 for Ge 4s. A shell may have gaps between its marks, so its centre is a mean and needn't be a level. Weight in a distant band can pull a mark far out, and the centre too.", "The shares of the highest filled and the lowest empty state are means over any states that are degenerate with them. Those within 0.3 eV can differ, since a flatter band nearby can outweigh that state.", "The values leave out spin–orbit coupling.", "The remaining notes are on the crystal's structure and ground state.", "Nearly all the compounds of Fr from which the hull is built are copies of like elements' compounds, so a missing competing phase is likelier than usual.", "The gap of a halide in r²SCAN is typically 25 to 35% too narrow, by our tests."], "caution": "Some of these results are doubtful; see the notes after them.", "values": {"filled_shells": {"Ge 4s": {"electrons_per_atom": 0.5, "centre_eV": -8.0, "lower_mark_eV": -8.0, "upper_mark_eV": -7.9}, "Ge 4p": {"electrons_per_atom": 0.7, "centre_eV": -5.24, "lower_mark_eV": -5.6, "upper_mark_eV": -4.3}, "F 2p": {"electrons_per_atom": 5.7, "centre_eV": -2.86, "lower_mark_eV": -5.4, "upper_mark_eV": -0.7}}, "shares_within_0.3_eV_of_the_valence_band_top_percent": {"F 2p": 92, "the rest": 8}, "shares_within_0.3_eV_of_the_conduction_band_bottom_percent": {"Ge 4s": 15, "F 2p": 10, "the rest": 75}, "shares_of_the_highest_filled_state_percent": {"F 2p": 91, "the rest": 9}, "shares_of_the_lowest_empty_state_percent": {"Ge 4s": 13, "F 2p": 8, "the rest": 79}}, "structure": {"cell": {"a": 8.51, "c": 6.407}, "sites": [["Fr", "2a", 0, 0, 0], ["Fr", "4h", 0.1931, 0.6931, 0.5], ["Ge", "2d", 0, 0.5, 0], ["F", "2b", 0, 0, 0.5], ["F", "4g", 0.1499, 0.6499, 0], ["F", "8k", 0.3942, 0.8942, 0.2005]], "relaxed_in": "r²SCAN", "starting_structure": "a guess, made by putting other elements into another crystal's structure, with its cell estimated from like compounds, by learned potentials and a fit to DFT's volumes"}, "ground_state": {"method": "r²SCAN", "program": "our DFT code", "energy_above_hull_meV_per_atom": 0, "magnetic_order": "none"}, "notes_on_the_results": {"notes": ["The rest of the states lies in shells that aren't named, such as most elements' outer s, or in no orbital, as between the atoms. At the conduction-band bottom it is so large that the named shells are a poor description. Most metals' empty p shells aren't projected on, so their neighbours' counts and shares take in part of that weight."]}, "run_times": {"this_property": ["Our DFT code, r²SCAN single point with density of states (22 atoms, 36 k-points, 441-point k-mesh for the density of states): 41 s on 16 vCPUs (Intel Xeon)."]}}